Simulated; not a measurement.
{"material": "Pm-3n V₃Ge(100) on P2₁/m TiS₃(001)", "family": "metals on semiconductors and insulators", "design": {"substrate": "TiS3", "film": "V3Ge", "fit": 1}, "method": "One abrupt interface between two stoichiometric slabs in vacuum, at 0 K, with the film strained to the substrate. Indices are on the axes of each space group's standard setting. Each crystal was relaxed beforehand in r²SCAN+rVV10 in VASP. The learned potential PET-MAD ranked its faces and endings, and with D3 chose the arrangement, and but for magnetic metals and some other magnets set the film's thinning and inner displacements and each slab's far face, which DFT holds as they are. r²SCAN+rVV10 in our DFT code (PAW, 480 eV, dipole correction) relaxed up to 6 Å on each side of the interface, and the same atoms of each slab alone, for up to three pairs of endings. The values are those of the pair with the highest work of separation less the cost of its two cuts, which is the potential's less what the bare slabs gain in DFT. Band edges are those of the unstrained bulk crystals in HSE06, plus any spin–orbit shift from r²SCAN in VASP, lined up by the atoms' potentials in each slab's middle, and followed to the interface along any field there.", "check_against_measurements": {"summary": "The barriers were compared with published measurements on 249 pairs, whatever face was measured and with a pair's two barriers related by its measured gap, and were 0.45 eV off for electrons and 0.53 for holes (root mean square), with the largest misses on wide gaps. Their differences between two substrates under one metal beat predicting none, though for electrons only narrowly without the gaps of over 5 eV, but those between two metals on one substrate didn't: they were 0.44 eV off against 0.38, though 70% of those measured at 0.2 eV or more had the right sign. The works were compared with those of 62 pairs, mostly from liquid drops on ceramics or glass and then raised by 28% (the median by which the solid metals' calculated surface energies exceed their liquids' measured surface tensions), and were 0.76 J/m² too high on average, most of all on nitrides, SiC and diamond, and their differences were worse than predicting none (1.04 against 0.54 J/m²). The dipole is unchecked. Where two metals' barriers were calculated to differ by 0.65 eV or more, the measured difference was typically a third of that, so a ranking of metals is the calculation's, and may not hold in real contacts. The 25 electron barriers that were calculated at 0.6 eV or less, with 1.5 eV or more for holes, were 0.5 eV too low on average. About a fifth of the library was added after this comparison: most of its magnets, ordered alloys and semimetals, every crystal of over 24 atoms, and those with Pr, Nd or a noble gas. Eleven electron barriers with those metals, seven of them Cr's, were then 0.77 eV off, or 0.43 without Cr on BN, which was 2.2 eV too low. Three more were stopped unfinished.", "properties": {"electron barrier": {"bar": "missed, with an error in a change of substrate of 0.63 eV, against a bar of 0.40 and 1.31 for predicting no change", "least_change_taken_as_resolved": "0.65 eV"}, "hole barrier": {"bar": "missed, with an error in a change of substrate of 0.80 eV, against a bar of 0.40 and 1.71 for predicting no change", "least_change_taken_as_resolved": "0.8 eV"}}, "failed": {"a barrier's change between two metals on one substrate": "an error of 0.44 eV, against a bar of 0.40 and 0.38 for predicting no change", "work of separation": "an error in a change of 1.04 J/m², against a bar of 0.45 and 0.54 for predicting no change"}}, "known_limit": "Against measurements of liquid metals on crystals with a gap, this method's works of separation did worse than predicting no change. They are those of ideal, clean faces, and can be many times the measured ones, above all on diamond, SiC and nitrides.", "warnings": ["V₃Ge is taken to have no magnetic order, and so has no spin here, whether or not r²SCAN would give it a moment.", "Nothing tests how far the two crystals would react in time, or whether this interface could be grown. Other faces, endings or oxygen contents can give very different values."], "caution": "Some of these results are doubtful; see the notes after them.", "substrate": {"formula": "TiS3", "space_group": "P2_1/m", "lattice_lengths_A": [4.988, 3.403, 8.81], "face": "(001)", "cells_in_the_ending": 1, "outer_planes_before_relaxing": "S₂, Ti at 1.5 Å, S at 2.4 Å", "on_the_relaxed_bare_face": "each element's outermost atom lies at a depth of 0.0 Å for S and 1.5 Å for Ti", "hse06_gap_eV": 1.09, "r2scan_rvv10_gap_without_spin_orbit_coupling_eV": 0.49, "spin_orbit_coupling_included": false, "bare_ionisation_energy_eV": 5.85, "bare_electron_affinity_eV": 4.76}, "film": {"formula": "V3Ge", "space_group": "Pm-3n", "lattice_lengths_A": [4.73, 4.73, 4.73], "face": "(100)", "cells_in_the_ending": 1, "outer_planes_before_relaxing": "V, V₂Ge at 1.2 Å, V at 2.4 Å", "on_the_relaxed_bare_face": "each element's outermost atom lies at a depth of 0.0 Å for V and 1.0 Å for Ge", "note": "The lattice lengths are the unstrained crystal's, and the bare levels the strained film's.", "bare_work_function_eV": 3.74}, "fit": "3 cells of V₃Ge(100) on 4 of TiS₃(001), with [011] along [010], in 67.9 Å² and 156 atoms; the film is strained by +1.8% and −0.6% in the plane and −0.3% along its normal", "values": {"electron_barrier_eV": 0.06, "hole_barrier_eV": 1.02, "work_of_separation_J_per_m2": 2.8, "shortest_distance_across_A": 2.25, "interface_dipole_eV": -1.08}, "standard_errors": {"electron_barrier_eV": 0.2, "hole_barrier_eV": 0.2, "interface_dipole_eV": 0.2}, "definitions": {"electron_barrier_eV": "The substrate's conduction edge less the Fermi level.", "hole_barrier_eV": "The Fermi level less the substrate's valence edge.", "work_of_separation_J_per_m2": "The energy to part the interface into two relaxed slabs, with the film still strained.", "shortest_distance_across_A": "The shortest distance between an atom of the substrate and one of the film.", "interface_dipole_eV": "How far joining raises the film's levels against the substrate's, from where a common vacuum level puts them.", "standard_errors": "Rough allowances for tied endings, a field in a slab, charge in r²SCAN's bands or a semimetal's gap on the k-mesh. They aren't statistical, and leave out the method's own error."}, "search": ["the learned potential PET-MAD, with D3's dispersion, relaxed 32 placings of 2 pairs of endings, and has a work of separation of 2.94 J/m² for this one", "TiS₃ ends, before relaxing and in one cell of its face, in S₂, Ti at 1.5 Å, S at 2.4 Å", "V₃Ge ends, before relaxing and in one cell of its face, in V, V₂Ge at 1.2 Å, V at 2.4 Å"], "other_endings": ["in the same DFT with V₃Ge ending in V₂Ge, V at 1.2 Å, V₂Ge at 2.4 Å, which ranks 0.76 J/m² behind: electron barrier 0.19 eV, hole barrier 0.89 eV, dipole −0.68 eV and work of separation 2.02 J/m², with a bare work function of 4.28 eV for V₃Ge and V–S nearest across (its joined cell's furthest atom, of S, moved 1.82 Å; less sure, for charge in r²SCAN's own bands, a rearranged joined cell and the start of a reaction or of mixing)"], "bonding": "shortest distance across 2.25 Å (V–S, the film's atom first); contacts within 1.17 times their covalent radii and 0.7 Å of both atoms' shortest: V–S 25.0 per nm² at 2.25–2.71 Å", "structure": {"cell_A": [[-6.806, 0.0, 0.0], [-3.403, -9.976, 0.0], [0.0, 0.0, 50.4]], "symbols": "S S Ti S S Ti S S S S Ti S S Ti S S S S Ti S S Ti S S S S Ti S S Ti S S S S Ti S S Ti S S S S Ti S S Ti S S S S Ti S S Ti S S S S Ti S S Ti S S S S Ti S S Ti S S S S Ti S S Ti S S S S Ti S S Ti S S S S Ti S S Ti S S V V Ge V V V Ge V V V Ge V V V Ge V V V Ge V V V Ge V V V Ge V V V Ge V V V Ge V V V Ge V V V Ge V V V Ge V V V Ge V V V Ge V V V Ge V", "substrate_atoms": 96, "positions_from_the_learned_potential_A": [[-5.95, -0.11, 7.48], [-5.96, -3.07, 7.48], [-4.25, -4.08, 8.98], [-4.25, -1.59, 9.88], [-5.95, -4.09, 10.74], [-5.96, -1.59, 11.64], [-4.25, -2.62, 13.13], [-4.25, -0.59, 13.15], [-5.96, -3.96, 16.19], [-5.96, -1.93, 16.22], [-4.25, -2.95, 17.71], [-4.25, -0.46, 18.6], [-5.96, -2.95, 19.48], [-5.96, -0.46, 20.38], [-4.25, -1.48, 21.86], [-4.25, -4.44, 21.89], [-5.96, -2.82, 24.93], [-5.96, -0.79, 24.95], [-4.25, -1.82, 26.44], [-4.13, -4.32, 27.31], [-5.92, -1.79, 28.22], [-5.86, -4.21, 28.83], [-4.45, -1.11, 31.79], [-4.28, -3.45, 30.52], [-2.55, -0.11, 7.48], [-2.56, -3.07, 7.48], [-7.66, -4.08, 8.98], [-0.85, -1.59, 9.88], [-2.55, -4.09, 10.74], [-2.55, -1.59, 11.64], [-7.66, -2.62, 13.13], [-0.85, -0.59, 13.15], [-2.55, -3.96, 16.19], [-2.55, -1.93, 16.22], [-7.66, -2.95, 17.71], [-0.85, -0.46, 18.6], [-2.55, -2.95, 19.48], [-2.55, -0.46, 20.38], [-0.85, -1.48, 21.86], [-7.66, -4.44, 21.89], [-2.55, -2.82, 24.93], [-2.55, -0.79, 24.95], [-0.85, -1.82, 26.44], [-7.72, -4.3, 27.39], [-2.57, -1.79, 28.28], [-2.48, -4.4, 29.31], [-0.71, -0.3, 30.38], [-7.72, -2.98, 30.86], [-5.95, -5.1, 7.48], [-5.96, -8.06, 7.48], [-4.25, -9.07, 8.98], [-4.25, -6.58, 9.88], [-5.95, -9.08, 10.74], [-5.96, -6.58, 11.64], [-4.25, -7.61, 13.13], [-4.25, -5.58, 13.15], [-5.96, -8.95, 16.19], [-5.96, -6.92, 16.22], [-4.25, -7.94, 17.71], [-4.25, -5.44, 18.6], [-5.96, -7.94, 19.48], [-5.96, -5.44, 20.38], [-4.25, -6.47, 21.86], [-4.25, -9.43, 21.89], [-5.96, -7.81, 24.93], [-5.96, -5.78, 24.95], [-4.25, -6.8, 26.44], [-4.25, -9.25, 27.27], [-5.98, -6.83, 28.22], [-5.93, -9.34, 28.97], [-4.66, -5.46, 30.44], [-4.39, -7.89, 31.77], [-2.55, -5.1, 7.48], [-9.36, -8.06, 7.48], [-7.66, -9.07, 8.98], [-7.66, -6.58, 9.88], [-9.36, -9.08, 10.74], [-2.55, -6.58, 11.64], [-7.66, -7.61, 13.13], [-7.66, -5.58, 13.15], [-9.36, -8.95, 16.19], [-2.55, -6.92, 16.22], [-7.66, -7.94, 17.71], [-7.66, -5.44, 18.6], [-9.36, -7.94, 19.48], [-2.55, -5.44, 20.38], [-7.66, -6.47, 21.86], [-7.66, -9.43, 21.89], [-9.36, -7.81, 24.93], [-2.55, -5.78, 24.95], [-7.66, -6.8, 26.44], [-7.63, -9.34, 27.26], [-2.57, -6.82, 28.28], [-9.32, -9.26, 28.97], [-8.05, -5.55, 31.4], [-7.72, -8.49, 30.5], [-5.2, -8.62, 42.85], [-3.71, -0.49, 42.85], [-7.86, -7.88, 42.92], [-6.16, -6.22, 41.89], [-6.99, -8.71, 40.6], [-8.73, -7.06, 40.59], [-4.46, -7.88, 40.53], [-6.16, -6.22, 39.45], [-5.31, -8.71, 38.25], [-3.59, -0.41, 38.26], [-7.86, -7.89, 38.26], [-6.17, -6.2, 37.07], [-6.98, -8.72, 35.96], [-8.71, -7.04, 35.94], [-4.45, -7.87, 35.97], [-6.15, -6.2, 34.6], [-5.3, -8.69, 33.71], [-3.55, -0.41, 33.74], [-7.83, -7.92, 33.65], [-6.05, -6.34, 32.25], [-5.2, -1.96, 42.85], [-7.11, -3.82, 42.85], [-1.06, -1.23, 42.92], [-9.56, -9.54, 41.89], [-6.99, -2.06, 40.6], [-1.92, -0.41, 40.59], [-4.46, -1.23, 40.53], [-9.56, -9.55, 39.45], [-5.31, -2.06, 38.25], [-6.99, -3.73, 38.26], [-1.05, -1.24, 38.26], [-9.55, -9.55, 37.08], [-7.01, -2.07, 35.89], [-1.9, -0.42, 35.93], [-4.46, -1.25, 35.96], [-9.56, -9.54, 34.66], [-5.42, -2.06, 33.68], [-7.14, -3.71, 33.17], [-1.07, -1.18, 33.57], [-9.46, -9.45, 32.1], [-8.6, -5.29, 42.85], [-3.71, -7.14, 42.85], [-4.46, -4.55, 42.92], [-2.75, -2.89, 41.89], [-3.59, -5.39, 40.6], [-5.32, -3.73, 40.59], [-7.86, -4.56, 40.53], [-2.75, -2.9, 39.45], [-1.91, -5.38, 38.25], [-3.59, -7.06, 38.26], [-4.45, -4.56, 38.26], [-2.74, -2.91, 37.06], [-3.59, -5.35, 35.89], [-5.32, -3.74, 35.89], [-7.85, -4.55, 35.87], [-2.75, -2.91, 34.58], [-1.87, -5.39, 33.58], [-3.52, -7.03, 33.72], [-4.48, -4.54, 33.53], [-2.86, -2.74, 32.22]], "relaxed_positions_A": [[-5.95, -0.11, 7.48], [-5.96, -3.07, 7.48], [-4.25, -4.08, 8.98], [-4.25, -1.59, 9.88], [-5.95, -4.09, 10.74], [-5.96, -1.59, 11.64], [-4.25, -2.62, 13.13], [-4.25, -0.59, 13.15], [-5.96, -3.96, 16.19], [-5.96, -1.93, 16.22], [-4.25, -2.95, 17.71], [-4.25, -0.46, 18.6], [-5.96, -2.95, 19.48], [-5.96, -0.46, 20.38], [-4.25, -1.48, 21.86], [-4.25, -4.44, 21.89], [-5.96, -2.82, 24.93], [-5.96, -0.79, 24.95], [-4.25, -1.82, 26.44], [-4.11, -4.33, 27.31], [-5.93, -1.8, 28.24], [-5.8, -4.23, 28.83], [-4.52, -1.12, 31.86], [-4.27, -3.43, 30.53], [-2.55, -0.11, 7.48], [-2.56, -3.07, 7.48], [-7.66, -4.08, 8.98], [-0.85, -1.59, 9.88], [-2.55, -4.09, 10.74], [-2.55, -1.59, 11.64], [-7.66, -2.62, 13.13], [-0.85, -0.59, 13.15], [-2.55, -3.96, 16.19], [-2.55, -1.93, 16.22], [-7.66, -2.95, 17.71], [-0.85, -0.46, 18.6], [-2.55, -2.95, 19.48], [-2.55, -0.46, 20.38], [-0.85, -1.48, 21.86], [-7.66, -4.44, 21.89], [-2.55, -2.82, 24.93], [-2.55, -0.79, 24.95], [-0.85, -1.82, 26.44], [-7.69, -4.3, 27.41], [-2.57, -1.8, 28.28], [-2.48, -4.41, 29.35], [-0.77, -0.21, 30.38], [-7.75, -2.98, 30.96], [-5.95, -5.1, 7.48], [-5.96, -8.06, 7.48], [-4.25, -9.07, 8.98], [-4.25, -6.58, 9.88], [-5.95, -9.08, 10.74], [-5.96, -6.58, 11.64], [-4.25, -7.61, 13.13], [-4.25, -5.58, 13.15], [-5.96, -8.95, 16.19], [-5.96, -6.92, 16.22], [-4.25, -7.94, 17.71], [-4.25, -5.44, 18.6], [-5.96, -7.94, 19.48], [-5.96, -5.44, 20.38], [-4.25, -6.47, 21.86], [-4.25, -9.43, 21.89], [-5.96, -7.81, 24.93], [-5.96, -5.78, 24.95], [-4.25, -6.8, 26.44], [-4.26, -9.25, 27.24], [-5.99, -6.83, 28.23], [-5.93, -9.36, 28.95], [-4.64, -5.49, 30.48], [-4.34, -7.86, 31.88], [-2.55, -5.1, 7.48], [-9.36, -8.06, 7.48], [-7.66, -9.07, 8.98], [-7.66, -6.58, 9.88], [-9.36, -9.08, 10.74], [-2.55, -6.58, 11.64], [-7.66, -7.61, 13.13], [-7.66, -5.58, 13.15], [-9.36, -8.95, 16.19], [-2.55, -6.92, 16.22], [-7.66, -7.94, 17.71], [-7.66, -5.44, 18.6], [-9.36, -7.94, 19.48], [-2.55, -5.44, 20.38], [-7.66, -6.47, 21.86], [-7.66, -9.43, 21.89], [-9.36, -7.81, 24.93], [-2.55, -5.78, 24.95], [-7.66, -6.8, 26.44], [-7.64, -9.34, 27.24], [-2.57, -6.82, 28.29], [-9.34, -9.28, 28.96], [-8.03, -5.58, 31.51], [-7.72, -8.57, 30.48], [-5.2, -8.6, 42.95], [-3.71, -0.48, 42.95], [-7.86, -7.86, 43.02], [-6.16, -6.2, 41.99], [-6.99, -8.69, 40.7], [-8.72, -7.04, 40.69], [-4.46, -7.87, 40.63], [-6.16, -6.2, 39.55], [-5.31, -8.69, 38.36], [-3.59, -0.39, 38.36], [-7.86, -7.87, 38.36], [-6.17, -6.19, 37.18], [-6.99, -8.68, 36.03], [-8.69, -7.03, 36.01], [-4.44, -7.86, 36.06], [-6.14, -6.2, 34.71], [-5.32, -8.64, 33.78], [-3.57, -0.41, 33.77], [-7.82, -7.91, 33.72], [-6.0, -6.35, 32.29], [-5.2, -1.95, 42.95], [-7.11, -3.8, 42.95], [-1.06, -1.21, 43.02], [-9.56, -9.53, 41.99], [-6.99, -2.04, 40.7], [-1.92, -0.39, 40.69], [-4.46, -1.22, 40.63], [-9.56, -9.53, 39.55], [-5.31, -2.04, 38.36], [-6.99, -3.72, 38.36], [-1.05, -1.22, 38.36], [-9.56, -9.54, 37.17], [-7.02, -2.03, 35.96], [-1.9, -0.4, 36.01], [-4.46, -1.21, 36.04], [-9.55, -9.52, 34.74], [-5.45, -2.04, 33.76], [-7.18, -3.71, 33.28], [-1.09, -1.14, 33.65], [-9.49, -9.45, 32.15], [-8.6, -5.27, 42.95], [-3.71, -7.13, 42.95], [-4.46, -4.54, 43.02], [-2.75, -2.88, 41.99], [-3.59, -5.37, 40.7], [-5.32, -3.72, 40.69], [-7.86, -4.54, 40.63], [-2.75, -2.88, 39.55], [-1.91, -5.37, 38.36], [-3.59, -7.04, 38.36], [-4.45, -4.54, 38.36], [-2.76, -2.88, 37.16], [-3.62, -5.33, 35.97], [-5.31, -3.71, 35.98], [-7.85, -4.53, 35.99], [-2.78, -2.88, 34.68], [-1.88, -5.35, 33.7], [-3.51, -6.99, 33.79], [-4.49, -4.52, 33.62], [-2.92, -2.71, 32.23]], "largest_force_eV_per_A": 0.059}, "notes_on_the_results": {"warnings": ["The Fermi level has reached r²SCAN's own conduction band, whose carriers hold it back, so the barriers are less sure. The edges are read just behind the relaxed atoms.", "The joined cell has rearranged, moving an atom of S in TiS₃ by 1.5 Å, and another search could end elsewhere.", "The crystals have begun to react or mix, and the values include that. These atoms have lost at least half of their shortest bonds to their own crystal, and are bonded to the other: 6 S of TiS₃ (from S to V)."]}, "run_times": ["structure search with the learned potential PET-MAD and D3 (156 atoms): 434 s on 16 vCPUs (AMD EPYC).", "r²SCAN+rVV10 potentials and edges of a bulk crystal in our DFT code (8 atoms): 4 s on 16 vCPUs (AMD EPYC).", "HSE06 band edges of a bulk crystal in our DFT code (8 atoms): 6 s on 16 vCPUs (AMD EPYC).", "r²SCAN+rVV10 relaxation of a slab in our DFT code, 5 runs (60 to 156 atoms): 75 to 1,784 s each on 16 vCPUs (AMD EPYC, Intel Xeon).", "r²SCAN+rVV10 single point of a slab in our DFT code, 2 runs (156 atoms): 559 to 578 s each on 60 vCPUs (Intel Xeon).", "r²SCAN+rVV10 single point of a slab in our DFT code, 3 runs (60 to 96 atoms): 96 to 114 s each on 16 vCPUs (AMD EPYC, Intel Xeon)."]}